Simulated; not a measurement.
{"formula": "CeB12H12", "space_group": "P31c", "property": "band gap", "method": {"name": "HSE06, without phonons or spin–orbit coupling", "program": "dft", "known_error": "We have no test on such magnets, and in our tests on 44 magnetic insulators of 3d metals HSE06 missed the measured gap by 0.7 eV on average."}, "notes": ["The least direct gap is taken within one spin.", "HSE06's band edges were sought on its k-mesh, at points where the ground state's bands lie at or near their edges, and where its own levels pointed to a narrower gap. So a place that symmetry doesn't fix is usually taken from those bands, and is only rough.", "Coordinates of k are in the reciprocal axes of the conventional cell.", "The remaining notes are on the crystal's structure and ground state.", "r²SCAN leaves the 4f electron of trivalent Ce at the Fermi level, which can make an insulator a metal. A partly filled 4f shell has several states in r²SCAN, and a calculation can end in one that is up to 0.1 eV per atom above the lowest.", "r²SCAN can choose the wrong magnetic order, or give one to a crystal that really has none."], "caution": "The crystal's structure or ground state is in some doubt; see the notes after the results.", "structure": {"cell": {"a": 7.023, "c": 11.398}, "sites": [["Ce", "2b", "1/3", "2/3", -0.0029], ["B", "6c", 0.0716, 0.4713, 0.3422], ["B", "6c", 0.136, 0.7323, 0.3982], ["B", "6c", 0.1718, 0.5445, 0.487], ["B", "6c", 0.2127, 0.7083, 0.2528], ["H", "6c", -0.0024, 0.7786, 0.4205], ["H", "6c", 0.0613, 0.458, 0.5721], ["H", "6c", 0.1134, 0.447, 0.8174], ["H", "6c", 0.1261, 0.7395, 0.1697]], "relaxed_in": "r²SCAN", "starting_structure": "a guess, made by putting other elements into another crystal's structure, and relaxing or resizing it with learned potentials"}, "values": {"band_gap_eV": 1.09, "gap_type": "indirect, but nearly direct", "valence_top_at": "M", "conduction_bottom_at": "near k = (0.15, 0.08, 0.1)", "least_direct_gap_eV": 1.11, "least_direct_gap_at": "M"}, "ground_state": {"method": "r²SCAN", "program": "dft", "energy_above_hull_meV_per_atom": 0, "band_gap_eV": 0.16, "magnetic_order": "ferromagnetic", "kind_of_order_is_decided_in_this_method": false}, "notes_on_the_results": {"notes": ["Both edges belong to the majority spin.", "The remaining notes are on the crystal's structure and ground state.", "The magnetic order is undecided, since an order that lay near or below parallel spins in rougher runs has no final run on this structure.", "A distortion to a lower symmetry shifts atoms by up to 0.04 Å, which is averaged out in the structure that is given."]}, "run_times": {"this_property": ["HSE06 single point with band energies (50 atoms, 18 k-points, bands at 12 k-points, spin-polarised): 89 min on 16 vCPUs (Intel Xeon)."]}}